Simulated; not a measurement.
{"reaction": "Nb(CH3O)5 + H → Nb(CH3O)4(HCHO) + H2", "what": "Abstraction in the gas: H takes H from C.", "about": "One reaction of two uncharged molecules in the gas. The first is a precursor for atomic layer or chemical vapour deposition, a fragment of one or the product of its earlier exchanges, and the other a co-reactant, etchant, by-product or radical that it may meet. Such reactions run where doses overlap, and are only analogues of those on a surface. The reaction was listed by rule, so the same pair may react faster in another way, and its molecules may never have been made. Each is taken as a monomer, though some, such as BH3 and many of Al's, dimerise. Formulas show which atoms are joined, and no multiple bonds.", "method": {"program": "PySCF 2.15.1, in Gaussian basis sets with density fitting. Elements beyond Kr have scalar-relativistic core potentials, and lighter ones no relativity.", "search": "The learned potential OrbMol-v2 searched each molecule's shapes, conformers and spins. It sought the path from random guesses with the bonds half made, and by drawing the free molecules together, and followed each saddle down on both sides. Isomers of one complex are taken to interconvert freely.", "structures": "The lowest few forms of each molecule and the lowest path's saddles were relaxed in ωB97X-D3(BJ), in def2-TZVP with def2-SVP on C and H. So were that path's intermediates, and the reactants' complex and the deepest one where the potential binds them by over 34 kJ/mol, in one whole spin. That functional also gave the harmonic vibrations (by finite differences), the dipoles, the Mayer bond orders and the Hirshfeld charges, whose free atoms are spherical, spin-restricted Hartree–Fock ones.", "energies": "Single points on those structures in def2-TZVPD, with no counterpoise correction. ωB97M-V is the main method, and each molecule has the spin that is lowest in it. Open shells are unrestricted, and so is a singlet saddle, pair's complex or molecule with a partly filled d shell, where ωB97X-D3(BJ) finds that lower. Those states were tested for stability only in that functional, from which the others start. The d⁰ molecules of Cr, Ru and Os were tested too, unless a doubt says otherwise, but are taken as open shells only where all four functionals prefer that by 8 kJ/mol or more, since exact exchange favours it. Other singlet molecules are restricted and untested. r²SCAN has no exact exchange, and usually puts barriers too low. Spin–orbit coupling is left out, but for the levels of free O, OH and halogen atoms, which are from separate first-order PBE0 runs in our DFT code.", "thermal_terms": "Ideal gases at 1 bar, of rigid rotors with unscaled harmonic vibrations, each in one conformer. The entropy of modes under about 100 cm⁻¹ is damped by Grimme's formula. All the methods share these terms.", "rates": "Transition-state theory from the free reactants over each saddle, with Eckart's tunnelling. That is in series with their meeting, as hard spheres 5 Å across, and with the products' parting, by detailed balance with such a meeting (or for a single product, with its falling apart at kT/h). They're forward rates, in the limit of high pressure, with any complex in a steady state. An error of 10 kJ/mol changes one eightfold at 300 °C. The shared entropies' error can be tenfold too, and isn't in the spread."}, "known_errors": ["Against measurements on small molecules, ωB97M-V missed three of our five marks. Its reaction enthalpies are off by 7 kJ/mol on average (8%) in 27 cases with no transition metal, which passed, and by 20 (24%) in 14 with one, which missed. Its 16 rates of abstraction are off threefold on average, which passed. Its 12 other rates are off twentyfold, and their changes between like cases by 106%, which missed. The worst are its only two of transition metals: Ti(NMe2)4 with NH3 is ten million times too slow, for no known reason, and Fe(CO)4 with H2, which changes spin, 20,000 times too fast. Its 20 activation energies are off by 7 kJ/mol (42%), which missed. In that order CCSD(T), which lacks that Ti case, is off by 6%, 16%, elevenfold, eightfold and 21%. Four more cases have no calculated rate. Nearly all the rates are of silanes and germanes, and none is of Mo, W, Ru, Rh or Ir, nor of an exchange between centres, a silylation, an addition to an oxo or a transfer of O.", "In 47 random cases with a rate, most of them small, a separate search from other random starts gave one over ten times higher in 1 (2%), by 300,000 times, and over ten times lower in 2.", "DFT refines only the potential's lowest saddle for a stage, unless that fails. "], "molecules": {"Nb(CH3O)5": {"spin": "singlet", "reacting_bonds": ["C–H 1.10 Å, order 0.96"], "charges_e": ["Nb +1.00", "C -0.03"], "dipole_D": 1.19, "symmetry_number": 1}, "H": {"spin": "doublet", "dipole_D": 0.0, "symmetry_number": 1}, "Nb(CH3O)4(HCHO)": {"spin": "doublet", "charges_e": ["Nb +1.00"], "dipole_D": 0.62, "symmetry_number": 1}, "H2": {"spin": "singlet", "reacting_bonds": ["H–H 0.76 Å, order 1.00"], "dipole_D": 0.0, "symmetry_number": 2}}, "reaction_enthalpy_at_298_K_kJ_mol": {"ωB97M-V": -44.5, "PW6B95-D3(BJ)": -52.6, "PBE0-D3(BJ)": -45.4, "r²SCAN-D4": -65.1, "range": "20.6 kJ/mol, 40% of their mean size", "signs": "agree"}, "of_which_zero_point_kJ_mol": -12.4, "reaction_entropy_at_298_K_J_mol_K": 25.6, "ωB97M-V_reaction_free_energy_at_1_bar_kJ_mol": {"100 °C": -54.1, "200 °C": -57.0, "300 °C": -60.0, "400 °C": -63.1}, "paths": [{"whole_spin": "doublet", "tries": 224, "path": "The lowest found. A lower one may exist.", "stages": [{"saddle_between": "the reactants' complex and the products' complex, by descents on the potential, whose saddle is like this one", "imaginary_mode_cm-1": "1296i", "enthalpy_over_the_free_reactants_at_298_K_kJ_mol": {"ωB97M-V": 20.0, "PW6B95-D3(BJ)": 10.1, "PBE0-D3(BJ)": 5.7, "r²SCAN-D4": -10.6, "range": "30.6 kJ/mol, 264% of their mean size", "signs": "differ"}, "of_which_zero_point_kJ_mol": -5.9, "entropy_at_298_K_J_mol_K": -101.3, "parting": ["C–H 1.30 Å, order 0.56"], "forming": ["H–H 1.00 Å, order 0.42"], "charge_on_the_first_reactants_atoms_e": 0.05, "spin_on_them": 0.54, "structure_Å": "Nb 0.00 0.00 0.00; C -2.89 1.08 -0.50; H -2.65 1.29 -1.55; H -3.59 0.24 -0.44; H -3.37 1.97 -0.06; O -1.71 0.79 0.20; C 0.59 0.29 -2.96; H 1.67 0.18 -2.77; H 0.37 0.96 -3.81; H 0.23 -0.88 -3.39; O -0.15 0.59 -1.85; C 2.24 1.15 1.72; H 2.90 0.45 1.18; H 2.23 0.89 2.79; H 2.64 2.17 1.61; O 0.93 1.10 1.21; C 1.95 -2.27 -0.90; H 1.30 -3.03 -0.43; H 1.90 -2.39 -1.99; H 2.99 -2.45 -0.57; O 1.55 -0.99 -0.51; C -1.91 -2.06 1.19; H -1.76 -2.68 2.09; H -2.44 -2.67 0.44; H -2.55 -1.20 1.45; O -0.67 -1.65 0.68; H -0.09 -1.79 -3.63"}], "lowest_complexes_found": [{"what": "the reactants' complex", "enthalpy_over_the_free_reactants_at_298_K_kJ_mol": {"ωB97M-V": 1.0, "PW6B95-D3(BJ)": -1.7, "PBE0-D3(BJ)": -2.0, "r²SCAN-D4": -3.0, "range": "4.0 kJ/mol, of values near zero", "signs": "too near zero to tell"}, "entropy_at_298_K_J_mol_K": -66.0, "parting": ["C–H 1.10 Å, order 0.96"], "forming": ["H–H 3.13 Å, order 0.00"], "charge_on_the_first_reactants_atoms_e": -0.03, "spin_on_them": 0.05}]}], "rates": {"°C": [100, 200, 300, 400], "log10_rate_constant_cm3_per_molecule_and_s": {"ωB97M-V": [-14.0, -13.4, -13.0, -12.6], "PW6B95-D3(BJ)": [-12.7, -12.4, -12.1, -11.9], "PBE0-D3(BJ)": [-12.1, -11.9, -11.7, -11.5], "r²SCAN-D4": [-10.2, -10.3, -10.4, -10.4], "range": [3.8, 3.1, 2.6, 2.2]}, "ωB97M-V_log10_chance_per_collision": [-5.4, -4.8, -4.4, -4.1], "ωB97M-V_limited_at_300_°C_by": "a saddle", "ωB97M-V_tunnelling_factor_at_the_highest_saddle": [3.0, 2.0, 1.6, 1.4]}, "run_times": ["search over shapes, conformers and spins, with the learned potential OrbMol-v2, 2 runs (25 to 26 atoms): 125 to 207 s each on 16 vCPUs (AMD EPYC).", "ωB97X-D3(BJ) relaxations and vibrations, and single points in four functionals, in PySCF, 2 runs (25 to 26 atoms): 2,175 to 5,722 s each on 16 vCPUs (AMD EPYC).", "ωB97X-D3(BJ) relaxations and vibrations, and single points in four functionals, in PySCF, 2 runs (1 to 2 atoms): 3 to 8 s each on 4 vCPUs (AMD EPYC).", "search over shapes, conformers and spins, with the learned potential OrbMol-v2 (2 atoms): 12 s on 4 vCPUs (Intel Xeon).", "search for a reaction's path, with the learned potential OrbMol-v2, 2 runs (27 atoms): 589 to 914 s each on 16 vCPUs (AMD EPYC, Intel Xeon).", "ωB97X-D3(BJ) saddle search and vibrations, and single points in four functionals, in PySCF (27 atoms): 3,521 s on 16 vCPUs (Intel Xeon).", "ωB97X-D3(BJ) relaxation of a complex, its vibrations, and single points in four functionals, in PySCF (27 atoms): 4,901 s on 16 vCPUs (AMD EPYC)."]}